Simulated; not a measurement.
{"formula": "BaZrSi2O7", "space_group": "P2_1/c", "property": "lattice thermal conductivity", "of": {"temperature_K": 600}, "method": {"name": "the phonons' Boltzmann equation with three-phonon, four-phonon and isotope scattering, and wave-like tunnelling between branches, on forces from r²SCAN", "program": "The DFT code, phono3py 4.13 and FourPhonon 1.3, with our own scripts for the force constants", "known_error": "In our test of r²SCAN near 300 K on 44 crystals that are bonded in three dimensions, it lay typically 13% above single crystals' measured values and 50% above polycrystals', and one in ten was off by a factor of 2."}, "notes": ["The crystal is taken as perfectly ordered, and any mixing of its elements on one kind of site, as in a solid solution, would usually lower the conductivity, and greatly if their masses differ widely.", "The conductivity is a mean over directions, for the perfect lattice as it is at 0 K, whether or not that survives to this temperature.", "The force constants were fitted to the forces in 70 randomly displaced supercells, with Born charges found by perturbation theory with r²SCAN.", "The strongest bonds set the cubic forces' share, which says little of a loosely held atom.", "The carriers' medians are weighted by the heat that each mode carries, and that of the free path needn't be the product of the other two. These medians follow whichever modes still carry the heat, so more scattering can raise them.", "Branches are counted from the lowest at each wavevector.", "The phonons' mesh has 125 wavevectors, and a listed mode's share of the heat is that of all its equivalent wavevectors together. The modes nearest Γ also stand for the longer waves that the mesh misses, so their shares, and those of the lowest frequencies, depend on the mesh.", "Tunnelling between branches is in the conductivity, and is left out of the shares of the heat and of the medians.", "Wavevectors q are in the reciprocal axes of the conventional cell.", "The remaining notes are on the crystal's structure and ground state.", "The gap in r²SCAN is typically 20 to 30% too narrow, by our tests."], "values": {"conductivity_W_per_m_K": 1.9, "conductivity_by_axis_W_per_m_K": {"a": 2.0, "b": 1.7, "c": 2.0}, "principal_conductivities_W_per_m_K": [1.7, 1.9, 2.0], "isotopically_pure_conductivity_W_per_m_K": 1.9, "conductivity_in_100_nm_grains_W_per_m_K": 1.6, "conductivity_by_axis_within_one_100_nm_grain_W_per_m_K": {"a": 1.7, "b": 1.4, "c": 1.6}, "frequency_below_which_heat_is_carried_in_100_nm_grains_cm-1": {"50%": 55, "90%": 249}, "percent_of_heat_by_the_lowest_three_branches_in_100_nm_grains": 55, "lattice_thermal_diffusivity_mm2_per_s": 0.72, "isochoric_heat_capacity_MJ_per_m3_K": 2.6, "heat_carriers": {"median_free_path_nm": 25, "median_speed_km_per_s": 2.8, "median_lifetime_ps": 6.5, "percent_of_heat_capacity_that_carries_half_the_heat": 0.3}, "frequency_below_which_heat_is_carried_cm-1": {"50%": 48, "90%": 203}, "percent_of_heat_by_frequency_cm-1": {"0 to 50": 53, "50 to 100": 24, "100 to 150": 8, "150 to 200": 4, "200 to 250": 3, "250 to 300": 1, "300 to 350": 1, "350 to 400": 1, "over 400": 4}, "percent_of_heat_by_branch": {"1": 29, "2": 24, "3": 11, "4": 4, "5": 2, "6": 1, "7 to 132": 29}, "modes_that_carry_the_most_heat": [{"branch": 1, "at": "q = (1/5, 0, 0)", "equivalent_wavevectors": 2, "frequency_cm-1": 30, "speed_km_per_s": 3.5, "lifetime_ps": 27, "percent_of_heat": 5.3}, {"branch": 1, "at": "q = (0, 1/5, 0)", "equivalent_wavevectors": 2, "frequency_cm-1": 27, "speed_km_per_s": 3.3, "lifetime_ps": 23, "percent_of_heat": 3.9}, {"branch": 2, "at": "q = (0, 0, 1/5)", "equivalent_wavevectors": 2, "frequency_cm-1": 32, "speed_km_per_s": 4.2, "lifetime_ps": 16, "percent_of_heat": 3.7}, {"branch": 3, "at": "q = (0, 0, 1/5)", "equivalent_wavevectors": 2, "frequency_cm-1": 45, "speed_km_per_s": 5.7, "lifetime_ps": 8.4, "percent_of_heat": 3.4}, {"branch": 2, "at": "q = (1/5, 0, 0)", "equivalent_wavevectors": 2, "frequency_cm-1": 30, "speed_km_per_s": 3.1, "lifetime_ps": 22, "percent_of_heat": 3.4}, {"branch": 1, "at": "q = (0, 0, 1/5)", "equivalent_wavevectors": 2, "frequency_cm-1": 20, "speed_km_per_s": 2.9, "lifetime_ps": 30, "percent_of_heat": 3.2}, {"branch": 3, "at": "q = (0, 1/5, 0)", "equivalent_wavevectors": 2, "frequency_cm-1": 46, "speed_km_per_s": 5.3, "lifetime_ps": 6.9, "percent_of_heat": 3.1}, {"branch": 4, "at": "q = (1/5, 0, −1/5)", "equivalent_wavevectors": 2, "frequency_cm-1": 59, "speed_km_per_s": 5.5, "lifetime_ps": 6.2, "percent_of_heat": 3.1}], "heat_capacity_weighted_anharmonic_linewidth_percent_of_frequency": 3.3, "cubic_forces_at_classical_thermal_displacements_percent_of_harmonic": 19, "four_phonon_percent_of_heat_carrying_phonons_scattering": 13, "tunnelling_percent_of_conductivity": 31}, "structure": {"cell": {"a": 7.942, "b": 8.282, "c": 10.142, "beta": 111.84}, "sites": [["Ba", "4e", 0.2199, 0.0251, 0.1995], ["Zr", "4e", 0.2432, 0.0131, 0.7539], ["Si", "4e", 0.1752, 0.7114, 0.9589], ["Si", "4e", 0.4452, 0.2448, 0.5454], ["O", "4e", 0.0191, 0.6014, 0.8463], ["O", "4e", 0.1443, 0.5996, 0.4082], ["O", "4e", 0.1879, 0.6946, 0.1209], ["O", "4e", 0.3134, 0.2216, 0.8833], ["O", "4e", 0.3441, 0.1358, 0.6258], ["O", "4e", 0.3673, 0.6504, 0.9451], ["O", "4e", 0.4934, 0.5877, 0.3671]], "relaxed_in": "r²SCAN", "starting_structure": "a guess, made by putting other elements into another crystal's structure, and relaxing or resizing it with learned potentials"}, "ground_state": {"method": "r²SCAN", "program": "dft", "energy_above_hull_meV_per_atom": 0, "magnetic_order": "none"}, "notes_on_the_results": {"notes": ["The direction of the lowest principal value lies along b.", "The conductivity would be 11% higher without four-phonon scattering, and unchanged in the relaxation-time approximation.", "Our own correction for the longest sound waves, which phono3py's mesh samples poorly, gives 15% of the conductivity.", "The grains' walls are taken to scatter every phonon. The conductivity in grains includes 0.58 W/(m K) of tunnelling, which was calculated again with the walls' scattering added to the modes' widths. The values by axis within one grain include tunnelling.", "Tunnelling isn't calculated again for the mean values without four-phonon scattering and with one isotope of each element, but is held at 0.58 W/(m K).", "By the fitted force constants, the lowest optical mode at Γ is 63 cm⁻¹, with 84% of its kinetic energy on Ba and 12% on O; and the lowest mode of the waves that double the cell, at q = (0, 0, 1/2), is 46 cm⁻¹, moving the atoms mostly along a, with 48% of its kinetic energy on Ba, 22% on O, 19% on Zr and 11% on Si. A mode can be low because its atoms are heavy, so these shares needn't show which atom is held most loosely.", "A separate calculation of its harmonic spectrum, by frozen waves, found no imaginary mode at its own wavevectors."]}, "run_times": {"this_property": ["Drawing of randomly displaced supercells: 6 s on 4 vCPUs (AMD EPYC).", "r²SCAN single point, 74 runs: from 11 s (132 atoms, 4 k-points) to 1.9 min (220 atoms, 4 k-points) on 16 vCPUs, summing to 46 min.", "r²SCAN DFPT permittivity and Born charges with their ground state (44 atoms, 16 k-points, further k-points of its own for the field's response): 64 s on 16 vCPUs (Intel Xeon).", "phono3py and FourPhonon, phonon Boltzmann transport with three-phonon scattering and randomly sampled four-phonon processes, after a fit of force constants to given forces (44 atoms, 125 three-phonon q-points): 44 min on 16 vCPUs (AMD EPYC).", "Together these used 24 vCPU-hours."]}}